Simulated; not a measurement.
{"formula": "Y2WIr3", "space_group": "P6_3/mmc", "property": "orbital make-up of the electronic states", "method": {"name": "r²SCAN, with Löwdin's projections of the states", "program": "our DFT code", "known_error": "In our tests on 61 crystals, our DFT code and VASP agreed within 0.05 eV on a centre and 1 point on a share nine times in ten, but another choice of orbitals often changes a share by 10 to 60% of itself, and typically moves a centre by 0.1 eV, or by 0.3 for an early metal's d and 0.7 for a metal's p."}, "notes": ["Our DFT code projects the states on free atoms' orbitals, made orthogonal by Löwdin's method, and our own script averages over energy, so counts and shares are approximate.", "A shell's centre is the mean energy of the middle 80% of its filled states, over all its element's atoms, and its marks are the means around their 10% and 90% points. Its count includes its share of the bonds, so a formally empty shell has one too.", "Energies are from the Fermi level, and states are counted down to −12 eV, or −17 for Y 4d and W 5d. A shell may have gaps between its marks, so its centre is a mean and needn't be a level. Weight in a distant band can pull a mark far out, and the centre too.", "Densities of states are of both spins, and are converged to about 5%, except beside narrow peaks and in dips. Those at the Fermi level are averaged over about 0.1 eV, so beside a steep edge they take in its tail.", "The rest of the states lies in shells that aren't named, such as most elements' outer s, or in no orbital, as between the atoms. Most metals' empty p shells aren't projected on, so their neighbours' counts and shares take in part of that weight.", "The d shell of Y is wide enough to take in part of the neighbours' states, so its weight in the filled states and at the Fermi level can be too high.", "These states are calculated without spin–orbit coupling, which would split Ir 5d and W 5d."], "structure": {"cell": {"a": 5.54, "c": 8.252}, "sites": [["Y", "4f", "1/3", "2/3", 0.0635], ["W", "2a", 0, 0, 0], ["Ir", "6h", 0.8295, 0.659, 0.25]], "relaxed_in": "r²SCAN", "starting_structure": "a guess, made by putting other elements into another crystal's structure, and relaxing or resizing it with learned potentials"}, "values": {"filled_shells": {"Y 4d": {"electrons_per_atom": 2.2, "centre_eV": -2.78, "lower_mark_eV": -5.4, "upper_mark_eV": -0.5}, "W 5d": {"electrons_per_atom": 4.9, "centre_eV": -3.07, "lower_mark_eV": -5.3, "upper_mark_eV": -0.6}, "Ir 5d": {"electrons_per_atom": 7.9, "centre_eV": -3.28, "lower_mark_eV": -5.2, "upper_mark_eV": -1.2}}, "states_at_the_fermi_level_per_eV_per_atom": 0.81, "mean_states_per_eV_per_atom_in_ranges_from_the_fermi_level": {"−1.5 to 0 eV": 0.75, "−0.3 to 0 eV": 0.68, "0 to 0.3 eV": 0.82, "0 to 1.5 eV": 0.71}, "shares_at_the_fermi_level_percent": {"Ir 5d": 35, "W 5d": 26, "Y 4d": 24, "the rest": 15}, "states_at_the_fermi_level_per_eV_per_atom_of_its_element": {"Y 4d": 0.57, "W 5d": 1.28, "Ir 5d": 0.56}}, "ground_state": {"method": "r²SCAN", "program": "our DFT code", "energy_above_hull_meV_per_atom": 0, "magnetic_order": "none"}, "notes_on_the_results": {"notes": ["Within 1.5 eV of the Fermi level the density of states, per eV and atom and averaged over about 0.1 eV, is highest (1.29) at +1.20 eV. Within 1.5 eV of the Fermi level it is lowest (0.30) at +0.70 eV."]}, "run_times": {"this_property": ["Our DFT code, r²SCAN single point with density of states (12 atoms, 320 k-points, 1,568-point k-mesh for the density of states): 18 s on 16 vCPUs (AMD EPYC)."]}}